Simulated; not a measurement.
{"reaction": "PtCl2(CO)2 + SiH2I2 → PtClI(CO)2 + SiH2ClI", "what": "Exchange of ligands in the gas: Cl on Pt changes places with I on the Si of SiH2I2.", "about": "One reaction of two uncharged molecules in the gas. The first is a precursor for atomic layer or chemical vapour deposition, a fragment of one or the product of its earlier exchanges, and the other a co-reactant, etchant, by-product or radical that it may meet. Such reactions run where doses overlap, and are only analogues of those on a surface. The reaction was listed by rule, so the same pair may react faster in another way, and its molecules may never have been made. Each is taken as a monomer, though some, such as BH3 and many of Al's, dimerise. Formulas show which atoms are joined, and no multiple bonds.", "method": {"program": "PySCF 2.15.1, in Gaussian basis sets with density fitting. Elements beyond Kr have scalar-relativistic core potentials, and lighter ones no relativity.", "search": "The learned potential OrbMol-v2 searched each molecule's shapes, conformers and spins. It sought the path from random guesses with the bonds half made, and by drawing the free molecules together, and followed each saddle down on both sides. Isomers of one complex are taken to interconvert freely.", "structures": "The lowest few forms of each molecule and the lowest path's saddles were relaxed in ωB97X-D3(BJ), in def2-TZVP with def2-SVP on C and H. So were that path's intermediates, and the reactants' complex and the deepest one where the potential binds them by over 34 kJ/mol, in one whole spin. That functional also gave the harmonic vibrations (by finite differences), the dipoles, the Mayer bond orders and the Hirshfeld charges, whose free atoms are spherical, spin-restricted Hartree–Fock ones.", "energies": "Single points on those structures in def2-TZVPD, with no counterpoise correction. ωB97M-V is the main method, and each molecule has the spin that is lowest in it. Open shells are unrestricted, and so is a singlet saddle, pair's complex or molecule with a partly filled d shell, where ωB97X-D3(BJ) finds that lower. Those states were tested for stability only in that functional, from which the others start. The d⁰ molecules of Cr, Ru and Os were tested too, unless a doubt says otherwise, but are taken as open shells only where all four functionals prefer that by 8 kJ/mol or more, since exact exchange favours it. Other singlet molecules are restricted and untested. r²SCAN has no exact exchange, and usually puts barriers too low. Spin–orbit coupling is left out, but for the levels of free O, OH and halogen atoms, which are from separate first-order PBE0 runs in our DFT code.", "CCSD(T)": "On restricted Hartree–Fock orbitals with a frozen core, in def2-TZVPP, plus MP2's change on going to def2-QZVPP. It isn't extrapolated to a complete basis. Transition metals' outer s and p shells, and the d shells of Ga to Br and In to I, are correlated in these valence bases with no counterpoise correction, which overbinds their saddles and complexes (by up to 26 kJ/mol, or 39%, in a few tests in MP2).", "thermal_terms": "Ideal gases at 1 bar, of rigid rotors with unscaled harmonic vibrations, each in one conformer. The entropy of modes under about 100 cm⁻¹ is damped by Grimme's formula. All the methods share these terms.", "rates": "Transition-state theory from the free reactants over each saddle, with Eckart's tunnelling. That is in series with their meeting, as hard spheres 5 Å across, and with the products' parting, by detailed balance with such a meeting (or for a single product, with its falling apart at kT/h). They're forward rates, in the limit of high pressure, with any complex in a steady state. An error of 10 kJ/mol changes one eightfold at 300 °C. The shared entropies' error can be tenfold too, and isn't in the spread."}, "known_errors": ["Against measurements on small molecules, ωB97M-V missed three of our five marks. Its reaction enthalpies are off by 7 kJ/mol on average (8%) in 27 cases with no transition metal, which passed, and by 20 (24%) in 14 with one, which missed. Its 16 rates of abstraction are off threefold on average, which passed. Its 12 other rates are off twentyfold, and their changes between like cases by 106%, which missed. The worst are its only two of transition metals: Ti(NMe2)4 with NH3 is ten million times too slow, for no known reason, and Fe(CO)4 with H2, which changes spin, 20,000 times too fast. Its 20 activation energies are off by 7 kJ/mol (42%), which missed. In that order CCSD(T), which lacks that Ti case, is off by 6%, 16%, elevenfold, eightfold and 21%. Four more cases have no calculated rate. Nearly all the rates are of silanes and germanes, and none is of Mo, W, Ru, Rh or Ir, nor of an exchange between centres, a silylation, an addition to an oxo or a transfer of O.", "In 47 random cases with a rate, most of them small, a separate search from other random starts gave one over ten times higher in 1 (2%), by 300,000 times, and over ten times lower in 2.", "DFT refines only the potential's lowest saddle for a stage, unless that fails. "], "molecules": {"PtCl2(CO)2": {"spin": "singlet", "reacting_bonds": ["Pt–Cl 2.28 Å, order 0.81"], "charges_e": ["Pt +0.33"], "dipole_D": 5.68, "symmetry_number": 2}, "SiH2I2": {"spin": "singlet", "reacting_bonds": ["Si–I 2.41 Å, order 1.18"], "charges_e": ["Si +0.24"], "dipole_D": 0.84, "symmetry_number": 2}, "PtClI(CO)2": {"spin": "singlet", "reacting_bonds": ["Pt–I 2.57 Å, order 0.82"], "charges_e": ["Pt +0.28"], "dipole_D": 4.95, "symmetry_number": 1}, "SiH2ClI": {"spin": "singlet", "reacting_bonds": ["Si–Cl 2.04 Å, order 1.18"], "charges_e": ["Si +0.30"], "dipole_D": 1.06, "symmetry_number": 1}}, "reaction_enthalpy_at_298_K_kJ_mol": {"ωB97M-V": -52.5, "PW6B95-D3(BJ)": -51.5, "PBE0-D3(BJ)": -48.8, "r²SCAN-D4": -47.4, "CCSD(T)": -54.4, "range": "7.0 kJ/mol, 14% of their mean size", "signs": "agree"}, "of_which_zero_point_kJ_mol": 0.1, "reaction_entropy_at_298_K_J_mol_K": 10.1, "ωB97M-V_reaction_free_energy_at_1_bar_kJ_mol": {"100 °C": -56.3, "200 °C": -57.2, "300 °C": -58.1, "400 °C": -59.0}, "paths": [{"whole_spin": "singlet", "tries": 192, "path": "The lowest found. A lower one may exist.", "stages": [{"saddle_between": "the reactants' complex and the products' complex, by descents in DFT", "imaginary_mode_cm-1": "82i", "enthalpy_over_the_free_reactants_at_298_K_kJ_mol": {"ωB97M-V": 71.6, "PW6B95-D3(BJ)": 65.8, "PBE0-D3(BJ)": 62.8, "r²SCAN-D4": 71.0, "range": "8.8 kJ/mol, 13% of their mean size", "signs": "agree"}, "of_which_zero_point_kJ_mol": 1.1, "entropy_at_298_K_J_mol_K": -177.6, "parting": ["Pt–Cl 2.61 Å, order 0.36", "Si–I 2.51 Å, order 0.89"], "forming": ["Pt–I 2.70 Å, order 0.47", "Si–Cl 2.50 Å, order 0.50"], "charge_on_the_first_reactants_atoms_e": 0.0, "structure_Å": "Pt 0.00 0.00 0.00; C -1.39 -1.01 -0.83; O -2.23 -1.61 -1.29; C 0.16 1.33 -1.34; O 0.30 2.13 -2.13; Cl 1.68 1.16 1.05; Cl -1.49 -0.06 2.14; I 1.27 -3.43 4.58; Si -0.12 -1.68 3.45; H 0.47 -0.48 4.04; H -1.44 -2.24 3.77; I 0.85 -2.25 1.22"}], "lowest_complexes_found": [{"what": "the reactants' complex", "enthalpy_over_the_free_reactants_at_298_K_kJ_mol": {"ωB97M-V": -22.6, "PW6B95-D3(BJ)": -27.5, "PBE0-D3(BJ)": -22.0, "r²SCAN-D4": -15.4, "range": "12.1 kJ/mol, 55% of their mean size", "signs": "agree"}, "entropy_at_298_K_J_mol_K": -165.2, "parting": ["Pt–Cl 2.29 Å, order 0.80", "Si–I 2.42 Å, order 1.14"], "forming": ["Pt–I 3.98 Å, order 0.04", "Si–Cl 4.06 Å, order 0.00"], "charge_on_the_first_reactants_atoms_e": 0.01}]}], "rates": {"°C": [100, 200, 300, 400], "log10_rate_constant_cm3_per_molecule_and_s": {"ωB97M-V": [-25.8, -23.6, -22.2, -21.1], "PW6B95-D3(BJ)": [-25.0, -23.0, -21.6, -20.7], "PBE0-D3(BJ)": [-24.6, -22.7, -21.4, -20.4], "r²SCAN-D4": [-25.7, -23.6, -22.1, -21.1], "range": [1.2, 0.9, 0.8, 0.7]}, "ωB97M-V_log10_chance_per_collision": [-16.1, -13.9, -12.5, -11.5], "ωB97M-V_limited_at_300_°C_by": "a saddle", "ωB97M-V_tunnelling_factor_at_the_highest_saddle": [1.0, 1.0, 1.0, 1.0]}, "run_times": ["search over shapes, conformers and spins, with the learned potential OrbMol-v2, 4 runs (5 to 7 atoms): 13 to 26 s each on 4 vCPUs (AMD EPYC, Intel Xeon).", "ωB97X-D3(BJ) relaxations and vibrations, and single points in four functionals, in PySCF, 2 runs (7 atoms): 2,332 to 2,430 s each on 16 vCPUs (AMD EPYC, Intel Xeon).", "ωB97X-D3(BJ) relaxations and vibrations, and single points in four functionals, in PySCF, 2 runs (5 atoms): 95 to 118 s each on 4 vCPUs (AMD EPYC).", "search for a reaction's path, with the learned potential OrbMol-v2, 2 runs (12 atoms): 271 to 553 s each on 16 vCPUs (AMD EPYC).", "ωB97X-D3(BJ) saddle search and vibrations, and single points in four functionals, in PySCF (12 atoms): 5,891 s on 16 vCPUs (AMD EPYC).", "ωB97X-D3(BJ) relaxation of a complex, its vibrations, and single points in four functionals, in PySCF (12 atoms): 1,822 s on 16 vCPUs (AMD EPYC).", "CCSD(T) in a triple-zeta basis, and MP2 in that and a quadruple-zeta one, in PySCF, 2 runs (7 atoms): 822 to 1,222 s each on 16 vCPUs (AMD EPYC).", "CCSD(T) in a triple-zeta basis, and MP2 in that and a quadruple-zeta one, in PySCF (5 atoms): 122 s on 8 vCPUs (AMD EPYC).", "CCSD(T) in a triple-zeta basis, and MP2 in that and a quadruple-zeta one, in PySCF (5 atoms): 82 s on 4 vCPUs (AMD EPYC)."]}